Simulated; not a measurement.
{"material": "P-6m2 MoP(10-10) on P4₂/mnm ZnF₂(110)", "family": "metals on semiconductors and insulators", "design": {"substrate": "ZnF2", "film": "MoP", "fit": 1}, "method": "One abrupt interface between two stoichiometric slabs in vacuum, at 0 K, with the film strained to the substrate. Indices are on the axes of each space group's standard setting. Each crystal was relaxed beforehand in r²SCAN+rVV10 in VASP. The learned potential PET-MAD ranked its faces and endings, and with D3 chose the arrangement, and but for magnetic metals and some other magnets set the film's thinning and inner displacements and each slab's far face, which DFT holds as they are. r²SCAN+rVV10 in our DFT code (PAW, 480 eV, dipole correction) relaxed up to 6 Å on each side of the interface, and the same atoms of each slab alone, for up to three pairs of endings. The values are those of the pair with the highest work of separation less the cost of its two cuts, which is the potential's less what the bare slabs gain in DFT. Band edges are those of the unstrained bulk crystals in HSE06, plus any spin–orbit shift from r²SCAN in VASP, lined up by the atoms' potentials in each slab's middle, and followed to the interface along any field there.", "check_against_measurements": {"summary": "The barriers were compared with published measurements on 249 pairs, whatever face was measured and with a pair's two barriers related by its measured gap, and were 0.45 eV off for electrons and 0.53 for holes (root mean square), with the largest misses on wide gaps. Their differences between two substrates under one metal beat predicting none, though for electrons only narrowly without the gaps of over 5 eV, but those between two metals on one substrate didn't: they were 0.44 eV off against 0.38, though 70% of those measured at 0.2 eV or more had the right sign. The works were compared with those of 62 pairs, mostly from liquid drops on ceramics or glass and then raised by 28% (the median by which the solid metals' calculated surface energies exceed their liquids' measured surface tensions), and were 0.76 J/m² too high on average, most of all on nitrides, SiC and diamond, and their differences were worse than predicting none (1.04 against 0.54 J/m²). The dipole is unchecked. Where two metals' barriers were calculated to differ by 0.65 eV or more, the measured difference was typically a third of that, so a ranking of metals is the calculation's, and may not hold in real contacts. The 25 electron barriers that were calculated at 0.6 eV or less, with 1.5 eV or more for holes, were 0.5 eV too low on average. About a fifth of the library was added after this comparison: most of its magnets, ordered alloys and semimetals, every crystal of over 24 atoms, and those with Pr, Nd or a noble gas. Eleven electron barriers with those metals, seven of them Cr's, were then 0.77 eV off, or 0.43 without Cr on BN, which was 2.2 eV too low. Three more were stopped unfinished.", "properties": {"electron barrier": {"bar": "missed, with an error in a change of substrate of 0.63 eV, against a bar of 0.40 and 1.31 for predicting no change", "least_change_taken_as_resolved": "0.65 eV"}, "hole barrier": {"bar": "missed, with an error in a change of substrate of 0.80 eV, against a bar of 0.40 and 1.71 for predicting no change", "least_change_taken_as_resolved": "0.8 eV"}}, "failed": {"a barrier's change between two metals on one substrate": "an error of 0.44 eV, against a bar of 0.40 and 0.38 for predicting no change", "work of separation": "an error in a change of 1.04 J/m², against a bar of 0.45 and 0.54 for predicting no change"}}, "known_limit": "Against measurements of liquid metals on crystals with a gap, this method's works of separation did worse than predicting no change. They are those of ideal, clean faces, and can be many times the measured ones, above all on diamond, SiC and nitrides.", "warnings": ["Nothing tests how far the two crystals would react in time, or whether this interface could be grown. Other faces, endings or oxygen contents can give very different values."], "substrate": {"formula": "ZnF2", "space_group": "P4_2/mnm", "lattice_lengths_A": [4.683, 4.683, 3.132], "face": "(110)", "cells_in_the_ending": 1, "outer_planes_before_relaxing": "F, Zn₂F₂ at 1.3 Å, F at 2.6 Å", "on_the_relaxed_bare_face": "each element's outermost atom lies at a depth of 0.0 Å for F and 1.1 Å for Zn", "hse06_gap_eV": 6.15, "r2scan_rvv10_gap_without_spin_orbit_coupling_eV": 4.2, "spin_orbit_coupling_included": true, "bare_ionisation_energy_eV": 10.36, "bare_electron_affinity_eV": 4.21}, "film": {"formula": "MoP", "space_group": "P-6m2", "lattice_lengths_A": [3.229, 3.229, 3.18], "face": "(10-10)", "cells_in_the_ending": 1, "outer_planes_before_relaxing": "P, Mo at 0.9 Å, P at 2.8 Å", "on_the_relaxed_bare_face": "each element's outermost atom lies at a depth of 0.0 Å for P and 1.0 Å for Mo", "note": "The lattice lengths are the unstrained crystal's, and the bare levels the strained film's.", "bare_work_function_eV": 5.43}, "fit": "2 cells of MoP(10-10) on 1 of ZnF₂(110), with [0001] along [001], in 20.7 Å² and 56 atoms; the film is strained by +2.5% and −1.5% in the plane and +0.1% along its normal", "values": {"electron_barrier_eV": 1.44, "hole_barrier_eV": 4.72, "work_of_separation_J_per_m2": 0.45, "shortest_distance_across_A": 1.88, "interface_dipole_eV": -0.22}, "standard_errors": {}, "definitions": {"electron_barrier_eV": "The substrate's conduction edge less the Fermi level.", "hole_barrier_eV": "The Fermi level less the substrate's valence edge.", "work_of_separation_J_per_m2": "The energy to part the interface into two relaxed slabs, with the film still strained.", "shortest_distance_across_A": "The shortest distance between an atom of the substrate and one of the film.", "interface_dipole_eV": "How far joining raises the film's levels against the substrate's, from where a common vacuum level puts them."}, "search": ["the learned potential PET-MAD, with D3's dispersion, relaxed 32 placings, and has a work of separation of 0.91 J/m² for this one", "ZnF₂ ends, before relaxing and in one cell of its face, in F, Zn₂F₂ at 1.3 Å, F at 2.6 Å", "MoP ends, before relaxing and in one cell of its face, in P, Mo at 0.9 Å, P at 2.8 Å"], "other_endings": [], "bonding": "shortest distance across 1.88 Å (P–F, the film's atom first); contacts within 1.17 times their covalent radii and 0.7 Å of both atoms' shortest: P–F 4.8 per nm² at 1.88 Å, P–Zn 4.8 per nm² at 2.45 Å", "structure": {"cell_A": [[3.132, 0.0, 0.0], [0.0, 6.623, 0.0], [0.0, 0.0, 46.08]], "symbols": "F Zn Zn F F F F Zn Zn F F F F Zn Zn F F F F Zn Zn F F F F Zn Zn F F F F Zn Zn F F F Mo P Mo P Mo P Mo P Mo P Mo P Mo P Mo P Mo P Mo P", "substrate_atoms": 36, "positions_from_the_learned_potential_A": [[0.0, 6.62, 6.73], [0.0, 3.31, 8.1], [1.57, 0.0, 7.86], [1.57, 2.09, 7.88], [1.57, 4.54, 7.9], [3.13, 0.01, 9.3], [0.0, 3.31, 10.06], [0.0, 6.62, 11.3], [1.57, 3.31, 11.38], [1.57, 5.31, 11.34], [1.57, 1.31, 11.34], [0.0, 3.31, 12.64], [0.0, 0.0, 13.34], [0.0, 3.31, 14.65], [1.57, 0.0, 14.65], [1.57, 2.01, 14.65], [1.57, 4.62, 14.65], [0.0, 0.0, 15.95], [0.0, 3.31, 16.65], [0.0, 0.0, 17.96], [1.57, 3.31, 17.96], [1.57, 5.32, 17.96], [1.57, 1.31, 17.96], [0.0, 3.31, 19.27], [0.0, 0.0, 19.97], [3.13, 3.31, 21.18], [1.57, 0.0, 21.31], [1.57, 2.01, 21.33], [1.56, 4.62, 21.32], [0.0, 6.62, 22.69], [3.13, 3.31, 23.19], [3.13, 6.62, 24.75], [1.57, 3.31, 24.33], [1.56, 5.26, 24.6], [1.57, 1.35, 24.59], [3.13, 3.31, 25.79], [1.57, 1.66, 39.35], [0.0, 3.31, 38.67], [1.57, 3.32, 36.76], [0.0, 4.97, 35.84], [1.57, 1.66, 33.97], [0.0, 3.32, 33.04], [1.57, 3.32, 31.17], [0.0, 4.98, 30.26], [1.57, 4.99, 28.43], [0.0, 3.31, 27.57], [1.57, 4.97, 39.35], [0.0, 0.0, 38.67], [1.57, 0.01, 36.76], [0.0, 1.66, 35.84], [1.57, 4.97, 33.97], [0.0, 0.01, 33.04], [1.57, 0.0, 31.18], [0.0, 1.65, 30.26], [1.57, 1.64, 28.43], [0.0, 0.01, 27.28]], "relaxed_positions_A": [[0.0, 6.62, 6.73], [0.0, 3.31, 8.1], [1.57, 0.0, 7.86], [1.57, 2.09, 7.88], [1.57, 4.54, 7.9], [3.13, 0.01, 9.3], [0.0, 3.31, 10.06], [0.0, 6.62, 11.3], [1.57, 3.31, 11.38], [1.57, 5.31, 11.34], [1.57, 1.31, 11.34], [0.0, 3.31, 12.64], [0.0, 0.0, 13.34], [0.0, 3.31, 14.65], [1.57, 0.0, 14.65], [1.57, 2.01, 14.65], [1.57, 4.62, 14.65], [0.0, 0.0, 15.95], [0.0, 3.31, 16.65], [0.0, 0.0, 17.96], [1.57, 3.31, 17.96], [1.57, 5.32, 17.96], [1.57, 1.31, 17.96], [0.0, 3.31, 19.27], [0.0, 0.0, 19.97], [3.13, 3.31, 21.21], [1.57, 0.0, 21.34], [1.57, 2.01, 21.26], [1.57, 4.62, 21.27], [0.0, 6.61, 22.65], [3.13, 3.32, 23.19], [3.13, 6.63, 24.78], [1.57, 3.31, 24.38], [1.56, 5.29, 24.51], [1.56, 1.34, 24.52], [3.13, 3.31, 25.76], [1.57, 1.66, 39.41], [0.0, 3.31, 38.73], [1.57, 3.31, 36.81], [-0.0, 4.97, 35.9], [1.57, 1.66, 34.02], [0.0, 3.31, 33.1], [1.57, 3.31, 31.22], [0.0, 4.98, 30.32], [1.57, 5.03, 28.46], [0.0, 3.31, 27.64], [1.57, 4.97, 39.41], [0.0, -0.0, 38.73], [1.57, 0.0, 36.81], [-0.0, 1.66, 35.9], [1.57, 4.97, 34.02], [0.0, 0.0, 33.1], [1.57, 0.0, 31.23], [0.0, 1.65, 30.32], [1.57, 1.6, 28.46], [0.0, 0.0, 27.23]], "largest_force_eV_per_A": 0.082}, "run_times": ["structure search with the learned potential PET-MAD and D3 (56 atoms): 103 s on 16 vCPUs (AMD EPYC).", "r²SCAN+rVV10 potentials and edges of a bulk crystal in our DFT code (6 atoms): 5 s on 16 vCPUs (AMD EPYC).", "HSE06 band edges of a bulk crystal in our DFT code (6 atoms): 7 s on 16 vCPUs (AMD EPYC).", "r²SCAN+rVV10 relaxation of a slab in our DFT code, 3 runs (20 to 56 atoms): 48 to 337 s each on 16 vCPUs (AMD EPYC).", "r²SCAN+rVV10 single point of a slab in our DFT code, 3 runs (20 to 56 atoms): 10 to 158 s each on 16 vCPUs (AMD EPYC, Intel Xeon)."]}